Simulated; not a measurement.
{"material": "P-4m2 CdZnTe₂(112) [zincblende (110)] on P4₂/mnm FeGa₃(101)", "family": "junctions of semiconductors and insulators", "design": {"substrate": "FeGa3", "film": "CdZnTe2", "fit": 1}, "method": "One abrupt interface between two stoichiometric slabs in vacuum, at 0 K, with the film strained to the substrate. Indices are on the axes of each space group's standard setting. Each crystal was relaxed beforehand in r²SCAN+rVV10 in VASP. The learned potential PET-MAD ranked its faces and endings, and with D3 chose the arrangement, and but for magnetic metals and some other magnets set the film's thinning and inner displacements and each slab's far face, which DFT holds as they are. r²SCAN+rVV10 in our DFT code (PAW, 480 eV, dipole correction) relaxed up to 6 Å on each side of the interface, and the same atoms of each slab alone, for up to three pairs of endings. The values are those of the pair whose joined cell has the lowest energy in that DFT, once their unlike far faces are allowed for. The joined cells have the same atoms, and what one far face costs more than another is taken from single points of the same method, on slabs as wide as one repeat of the ending, which have those far faces, as the potential relaxed them, under the same top. Band edges are those of the unstrained bulk crystals in HSE06, plus any spin–orbit shift, lined up by the atoms' potentials in each slab's middle, and followed to the interface along any field there. The spin–orbit shifts of FeGa₃ and CdZnTe₂ are from r²SCAN in VASP.", "check_against_measurements": {"summary": "The valence offsets were compared with published measurements on 103 pairs, whatever face was measured, and the conduction offsets on 40, many of them derived from measured gaps. They were 0.91 and 0.93 eV off (root mean square). Half of the valence offsets were within 0.38 eV, but 19 missed by over 1 eV, and the worst by 3.9 eV. Sorted afterwards, those with a face that is said to be made neutral by a partly filled plane, or with a warning of a field, did no better than predicting no change, and those with a gap of over 6 eV were about 1.2 eV off. The work and the dipole are unchecked. About a fifth of the library was added after this comparison: most of its magnets, ordered alloys and semimetals, every crystal of over 24 atoms, and those with Pr, Nd or a noble gas.", "properties": {"valence offset": {"bar": "missed, with a mean error in a change of 0.92 eV, against a bar of 0.35 and 1.76 for predicting no change", "least_change_taken_as_resolved": "0.95 eV"}, "conduction offset": {"bar": "missed, with a mean error in a change of 0.70 eV, against a bar of 0.35 and 1.42 for predicting no change", "least_change_taken_as_resolved": "0.95 eV"}}}, "warnings": ["CdZnTe₂ is a small ordered cell, which stands for a crystal whose mixed atoms are usually disordered. Its gap and band edges may differ from a random one's by a few tenths of an eV.", "Nothing tests how far the two crystals would react in time, or whether this interface could be grown. Other faces, endings or oxygen contents can give very different values."], "caution": "Some of these results are doubtful; see the notes after them.", "substrate": {"formula": "FeGa3", "space_group": "P4_2/mnm", "lattice_lengths_A": [6.168, 6.168, 6.461], "face": "(101)", "cells_in_the_ending": 1, "outer_planes_before_relaxing": "Ga, Ga₂ at 0.4 Å, Fe₂ at 0.7 Å, Ga₂ at 1.7 Å (the cut goes through a plane of Ga₂, and leaves it partly filled, with Ga)", "on_the_relaxed_bare_face": "each element's outermost atom lies at a depth of 0.0 Å for Ga and 0.5 Å for Fe", "hse06_gap_eV": 0.9, "r2scan_rvv10_gap_without_spin_orbit_coupling_eV": 0.58, "spin_orbit_coupling_included": true, "bare_ionisation_energy_eV": 4.76, "bare_electron_affinity_eV": 3.86}, "film": {"formula": "CdZnTe2", "space_group": "P-4m2", "lattice_lengths_A": [4.431, 4.431, 6.381], "face": "(112)", "cells_in_the_ending": 1, "outer_planes_before_relaxing": "CdZnTe₂, CdZnTe₂ at 2.3 Å", "on_the_relaxed_bare_face": "each element's outermost atom lies at a depth of 0.0 Å for Te, 0.8 Å for Cd and 0.9 Å for Zn", "note": "The lattice lengths are the unstrained crystal's, and the bare levels the strained film's.", "hse06_gap_eV": 1.53, "r2scan_rvv10_gap_without_spin_orbit_coupling_eV": 1.36, "spin_orbit_coupling_included": true, "bare_ionisation_energy_eV": 5.35, "bare_electron_affinity_eV": 3.82}, "fit": "1 cell of CdZnTe₂(112) on 1 of FeGa₃(101), with [1-10] along [010], in 55.1 Å² and 120 atoms; the film is strained by −0.1% and −1.6% in the plane and +0.9% along its normal", "values": {"valence_offset_eV": -0.09, "conduction_offset_eV": 0.54, "work_of_separation_J_per_m2": 1.32, "shortest_distance_across_A": 2.53, "interface_dipole_eV": 0.5, "alignment": "between types I and II, as the two valence edges are nearly level"}, "standard_errors": {}, "definitions": {"valence_offset_eV": "The film's valence edge less the substrate's.", "conduction_offset_eV": "The film's conduction edge less the substrate's.", "work_of_separation_J_per_m2": "The energy to part the interface into two relaxed slabs, with the film still strained.", "shortest_distance_across_A": "The shortest distance between an atom of the substrate and one of the film.", "interface_dipole_eV": "How far joining raises the film's levels against the substrate's, from where a common vacuum level puts them."}, "search": ["the learned potential PET-MAD, with D3's dispersion, relaxed 96 placings of 3 pairs of endings, and has a work of separation of 1.37 J/m² for this one", "FeGa₃ ends, before relaxing and in one cell of its face, in Ga, Ga₂ at 0.4 Å, Fe₂ at 0.7 Å, Ga₂ at 1.7 Å (the cut goes through a plane of Ga₂, and leaves it partly filled, with Ga)", "CdZnTe₂ ends, before relaxing and in one cell of its face, in CdZnTe₂, CdZnTe₂ at 2.3 Å", "CdZnTe₂'s indices are on its ordered cell's axes, and its (112) is the (110) face of its parent zincblende"], "other_endings": null, "bonding": "shortest distance across 2.53 Å (Zn–Fe, the film's atom first); contacts within 1.17 times their covalent radii and 0.7 Å of both atoms' shortest: Zn–Fe 1.8 per nm² at 2.53 Å, Te–Fe 3.6 per nm² at 2.58–2.72 Å, Zn–Ga 3.6 per nm² at 2.63–2.72 Å, Te–Ga 3.6 per nm² at 2.67–2.86 Å, Cd–Fe 1.8 per nm² at 2.79 Å, Cd–Ga 3.6 per nm² at 2.85–2.93 Å", "structure": {"cell_A": [[6.168, 0.0, 0.0], [0.0, 8.932, 0.0], [0.0, 0.0, 57.6]], "symbols": "Ga Ga Ga Fe Fe Ga Ga Ga Ga Ga Ga Fe Fe Ga Ga Ga Ga Ga Ga Fe Fe Ga Ga Ga Ga Ga Ga Fe Fe Ga Ga Ga Ga Ga Ga Fe Fe Ga Ga Ga Ga Ga Ga Fe Fe Ga Ga Ga Ga Ga Ga Fe Fe Ga Ga Ga Ga Ga Ga Fe Fe Ga Ga Ga Ga Ga Ga Fe Fe Ga Ga Ga Ga Ga Ga Fe Fe Ga Ga Ga Te Cd Zn Te Te Cd Zn Te Te Cd Zn Te Te Cd Zn Te Te Cd Zn Te Te Cd Zn Te Te Cd Zn Te Te Cd Zn Te Te Cd Zn Te Te Cd Zn Te", "substrate_atoms": 80, "positions_from_the_learned_potential_A": [[2.95, 5.77, 6.88], [5.03, 3.74, 7.23], [4.33, 8.31, 7.1], [5.17, 6.13, 7.44], [3.95, 1.66, 7.46], [2.2, 0.6, 8.47], [0.91, 5.13, 8.4], [2.82, 3.22, 8.73], [0.18, 7.69, 8.74], [4.05, 5.77, 9.41], [5.25, 1.3, 9.3], [0.98, 0.17, 10.41], [2.1, 4.65, 10.43], [0.93, 2.62, 10.77], [2.11, 7.08, 10.77], [3.1, 0.86, 11.11], [6.16, 5.31, 11.12], [5.23, 7.98, 11.45], [4.01, 3.5, 11.43], [5.21, 1.49, 11.81], [4.04, 5.96, 11.81], [2.13, 4.85, 12.87], [0.96, 0.38, 12.87], [3.08, 7.42, 13.35], [0.0, 2.96, 13.35], [4.04, 1.07, 13.83], [5.21, 5.53, 13.83], [0.97, 4.42, 14.88], [2.12, 8.89, 14.88], [0.96, 6.86, 15.21], [2.13, 2.39, 15.21], [3.08, 5.09, 15.58], [0.0, 0.62, 15.58], [5.21, 3.32, 15.94], [4.04, 7.79, 15.94], [5.2, 5.76, 16.28], [4.05, 1.29, 16.28], [2.13, 0.18, 17.33], [0.96, 4.64, 17.33], [3.08, 2.75, 17.81], [0.0, 7.22, 17.81], [4.04, 5.33, 18.29], [5.21, 0.86, 18.29], [0.97, 8.68, 19.34], [2.12, 4.21, 19.34], [0.96, 2.18, 19.68], [2.13, 6.65, 19.68], [3.08, 0.41, 20.04], [0.0, 4.88, 20.04], [5.21, 7.58, 20.4], [4.04, 3.11, 20.4], [5.2, 1.08, 20.74], [4.05, 5.55, 20.74], [2.13, 4.44, 21.79], [0.96, 8.9, 21.79], [3.08, 7.01, 22.27], [0.0, 2.54, 22.27], [4.04, 0.65, 22.75], [5.21, 5.12, 22.75], [0.96, 4.0, 23.81], [2.13, 8.47, 23.82], [0.93, 6.46, 24.19], [2.13, 1.98, 24.15], [3.08, 4.66, 24.42], [0.01, 0.18, 24.44], [5.23, 2.89, 24.84], [4.01, 7.36, 24.86], [5.19, 5.34, 25.22], [4.07, 0.87, 25.22], [2.14, 8.68, 26.32], [0.92, 4.19, 26.26], [3.24, 2.35, 26.75], [5.97, 6.76, 26.89], [3.87, 4.94, 27.06], [5.33, 0.4, 27.07], [0.85, 8.33, 28.29], [2.18, 3.83, 28.22], [1.34, 1.67, 28.45], [1.91, 6.18, 28.44], [0.18, 4.2, 29.32], [0.31, 0.87, 50.72], [1.46, 3.24, 49.89], [1.46, 7.66, 49.86], [0.1, 5.57, 50.55], [3.47, 7.63, 48.23], [5.09, 1.01, 48.28], [5.02, 5.48, 48.24], [3.49, 3.33, 48.03], [0.35, 5.44, 46.04], [1.91, 7.76, 45.92], [1.9, 3.3, 45.92], [0.36, 1.16, 45.82], [3.44, 3.25, 43.76], [5.0, 5.57, 43.66], [4.99, 1.11, 43.66], [3.44, 7.9, 43.57], [0.35, 1.05, 41.5], [1.91, 3.38, 41.41], [1.9, 7.85, 41.41], [0.36, 5.7, 41.31], [3.44, 7.79, 39.25], [5.0, 1.18, 39.15], [4.99, 5.65, 39.15], [3.44, 3.51, 39.06], [0.35, 5.6, 36.99], [1.91, 7.92, 36.89], [1.9, 3.46, 36.9], [0.36, 1.32, 36.8], [3.43, 3.43, 34.75], [5.04, 5.71, 34.62], [4.96, 1.29, 34.68], [3.47, 8.03, 34.55], [0.32, 1.24, 32.53], [2.02, 3.52, 32.34], [1.82, 8.0, 32.53], [0.33, 5.84, 32.19], [2.88, 8.11, 30.12], [5.29, 0.8, 29.98], [5.62, 6.96, 29.76], [3.85, 3.35, 30.08]], "relaxed_positions_A": [[2.95, 5.77, 6.88], [5.03, 3.74, 7.23], [4.33, 8.31, 7.1], [5.17, 6.13, 7.44], [3.95, 1.66, 7.46], [2.2, 0.6, 8.47], [0.91, 5.13, 8.4], [2.82, 3.22, 8.73], [0.18, 7.69, 8.74], [4.05, 5.77, 9.41], [5.25, 1.3, 9.3], [0.98, 0.17, 10.41], [2.1, 4.65, 10.43], [0.93, 2.62, 10.77], [2.11, 7.08, 10.77], [3.1, 0.86, 11.11], [6.16, 5.31, 11.12], [5.23, 7.98, 11.45], [4.01, 3.5, 11.43], [5.21, 1.49, 11.81], [4.04, 5.96, 11.81], [2.13, 4.85, 12.87], [0.96, 0.38, 12.87], [3.08, 7.42, 13.35], [0.0, 2.96, 13.35], [4.04, 1.07, 13.83], [5.21, 5.53, 13.83], [0.97, 4.42, 14.88], [2.12, 8.89, 14.88], [0.96, 6.86, 15.21], [2.13, 2.39, 15.21], [3.08, 5.09, 15.58], [0.0, 0.62, 15.58], [5.21, 3.32, 15.94], [4.04, 7.79, 15.94], [5.2, 5.76, 16.28], [4.05, 1.29, 16.28], [2.13, 0.18, 17.33], [0.96, 4.64, 17.33], [3.08, 2.75, 17.81], [0.0, 7.22, 17.81], [4.04, 5.33, 18.29], [5.21, 0.86, 18.29], [0.97, 8.68, 19.34], [2.12, 4.21, 19.34], [0.96, 2.18, 19.68], [2.13, 6.65, 19.68], [3.08, 0.41, 20.04], [0.0, 4.88, 20.04], [5.21, 7.58, 20.4], [4.04, 3.11, 20.4], [5.2, 1.08, 20.74], [4.05, 5.55, 20.74], [2.13, 4.44, 21.79], [0.96, 8.9, 21.79], [3.08, 7.01, 22.27], [0.0, 2.54, 22.27], [4.04, 0.65, 22.75], [5.21, 5.12, 22.75], [0.96, 4.01, 23.8], [2.14, 8.48, 23.81], [0.95, 6.45, 24.19], [2.13, 1.98, 24.17], [3.07, 4.68, 24.5], [0.02, 0.2, 24.44], [5.21, 2.91, 24.83], [4.03, 7.36, 24.86], [5.19, 5.34, 25.2], [4.08, 0.87, 25.23], [2.16, 8.71, 26.32], [0.94, 4.18, 26.24], [3.24, 2.4, 26.74], [6.08, 6.73, 26.83], [4.05, 4.94, 27.28], [5.32, 0.34, 27.07], [0.87, 8.31, 28.27], [2.13, 3.8, 28.22], [1.33, 1.66, 28.48], [1.94, 6.13, 28.48], [-0.03, 4.31, 29.12], [0.22, 0.81, 50.71], [1.36, 3.18, 49.88], [1.36, 7.59, 49.85], [0.01, 5.5, 50.53], [3.38, 7.57, 48.22], [5.0, 0.95, 48.26], [4.92, 5.42, 48.23], [3.4, 3.26, 48.02], [0.26, 5.38, 46.02], [1.82, 7.7, 45.91], [1.81, 3.24, 45.91], [0.26, 1.09, 45.81], [3.34, 3.18, 43.75], [4.91, 5.51, 43.65], [4.89, 1.04, 43.65], [3.35, 7.83, 43.55], [0.26, 0.99, 41.49], [1.82, 3.31, 41.39], [1.81, 7.78, 41.4], [0.26, 5.64, 41.3], [3.34, 7.73, 39.24], [4.91, 1.12, 39.14], [4.89, 5.59, 39.14], [3.35, 3.45, 39.04], [0.26, 5.54, 36.98], [1.82, 7.86, 36.88], [1.81, 3.4, 36.88], [0.26, 1.26, 36.79], [3.32, 3.34, 34.73], [4.97, 5.6, 34.57], [4.84, 1.2, 34.66], [3.39, 7.92, 34.55], [0.24, 1.11, 32.55], [1.87, 3.44, 32.33], [1.7, 7.85, 32.56], [0.19, 5.74, 32.12], [2.82, 8.03, 30.14], [5.28, 0.69, 29.98], [5.39, 6.81, 29.46], [3.73, 3.18, 30.15]], "largest_force_eV_per_A": 0.023}, "notes_on_the_results": {"warnings": ["Alone, the slab of FeGa₃ has states deep in its gap, as a face that isn't fully reconstructed does. Its bare levels, the dipole and the work may therefore be far from a real surface's, and so may the line-up where the crystals hardly bond.", "The joined cell has rearranged, moving an atom of Zn in CdZnTe₂ by 1.3 Å, and another search could end elsewhere.", "The comparison with measurements ranked the pairs of endings by their works of separation less the learned potential's costs of cutting their faces, and wasn't repeated with this ranking."], "why_null": "Values of other_endings that aren't known to be sound are left out."}, "run_times": ["structure search with the learned potential PET-MAD and D3 (120 atoms): 498 s on 16 vCPUs (AMD EPYC).", "r²SCAN+rVV10 potentials and edges of a bulk crystal in our DFT code, 2 runs (4 to 16 atoms): 5 to 7 s each on 16 vCPUs (AMD EPYC).", "HSE06 band edges of a bulk crystal in our DFT code (16 atoms): 9 s on 60 vCPUs (AMD EPYC).", "HSE06 band edges of a bulk crystal in our DFT code (4 atoms): 8 s on 16 vCPUs (AMD EPYC).", "r²SCAN+rVV10 relaxation of a slab in our DFT code, 7 runs (40 to 120 atoms): 38 to 1,664 s each on 16 vCPUs (AMD EPYC, Intel Xeon).", "r²SCAN+rVV10 single point of a slab in our DFT code, 7 runs (40 to 120 atoms): 45 to 332 s each on 16 vCPUs (AMD EPYC, Intel Xeon).", "r²SCAN+rVV10 single points of two or three slabs that differ in their far faces, for the ranking, in our DFT code, 2 runs (80 to 96 atoms): 319 to 882 s each on 16 vCPUs (Intel Xeon).", "HSE06 band edges of FeGa₃, at listed points and over the zone, in our DFT code (16 atoms): 20 s on 16 vCPUs (AMD EPYC).", "HSE06 band edges of CdZnTe₂, at listed points and over the zone, in our DFT code (4 atoms): 14 s on 16 vCPUs (Intel Xeon)."]}